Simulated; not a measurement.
{"series": "Selective deposition: each precursor on a layer of BuPO₃H₂ [butylphosphonic acid] on amorphous Al₂O₃ with 7.2 OH per nm²", "what_changes": "the precursor", "about": "These values are gathered from the members' own records, and the series may have further members that aren't given here. A pair of members is compared in the methods that have both. The methods disagree on it if two put it in opposite orders, each by more than any stated margin, and it's otherwise too close to tell if one is within that margin. Signs are counted likewise. A percentage is null where the mean size is within the margin. Agreement between methods doesn't show that they're right.", "quantities": [{"quantity": "the whole precursor's adsorption energy on the full layer, in eV", "methods_and_checks": ["Plane-wave PAW DFT on slabs in the DFT code. Learned potentials proposed the structures, r²SCAN+rVV10 converged them, and any other method is a single point on those. Energies have no zero-point terms. Each member has the fastest of its searched reactions, by transition-state theory at 250 °C and 10 Pa, so the sort can change along the series. A product can fall back until its by-product leaves, or until a further step uses it up, which is assumed to take a second. An H atom that splits off an arriving molecule on a metal is assumed not to return. The layer is one packing in a small periodic cell, on an ideal slab, and a missing molecule repeats in every cell. A real layer has a range of gaps, and boundaries and dirt, and can spread aside to make room. A co-reactant can also change it, as by hydrolysing a silane's remaining ligands. So these numbers don't say whether a real film grows. No barrier in a layer has been checked against a measurement. Forty cases on layers were searched again, from another seed and with twice the effort. In r²SCAN+rVV10, 76 bound states moved by 0.06 eV on average (5% of the binding), and three were lower by 0.2 to 0.9 eV. 126 reactions' tops moved by 0.15 eV (13% of their mean distance from the gas's level): 12 were lower by 0.2 to 1.3 eV, and 14 higher by 0.2 to 1.0. So the fastest rate at 250 °C moved over a hundredfold on 17 of 75 faces. Both searches share their potentials and their rules for sites, and can miss the same path. These are calculated steps on ideal slabs, and no forecast of whether or where a film grows, even where the methods agree. A rule that we built on such steps called 22 of 50 published cases of selective deposition rightly (44%), where always saying “no selectivity” gets 25."], "members": [{"member": "Hf(NMe₂)₄ [tetrakis(dimethylamido)hafnium]", "r²SCAN+rVV10": -0.67, "rev-vdW-DF2": -0.59, "optB88-vdW": -0.94, "HSE06-D3(BJ)": -0.66}, {"member": "HfCl₄ [hafnium tetrachloride]", "r²SCAN+rVV10": -0.41, "rev-vdW-DF2": -0.36, "optB88-vdW": -0.56, "HSE06-D3(BJ)": -0.49, "ωB97M-V": -0.47}, {"member": "Mo(CO)₆ [hexacarbonylmolybdenum]", "r²SCAN+rVV10": -0.47, "rev-vdW-DF2": -0.4, "optB88-vdW": -0.64, "HSE06-D3(BJ)": -0.49, "ωB97M-V": -0.52}, {"member": "Mo(NtBu)₂(NMe₂)₂ [bis(tert-butylimido)bis(dimethylamido)molybdenum]", "r²SCAN+rVV10": -0.79, "rev-vdW-DF2": -0.72, "optB88-vdW": -1.14, "HSE06-D3(BJ)": -0.8, "ωB97M-V": -0.91}, {"member": "Mo(PhEt)₂ [bis(ethylbenzene)molybdenum]", "r²SCAN+rVV10": -0.78, "rev-vdW-DF2": -0.7, "optB88-vdW": -1.1, "HSE06-D3(BJ)": -0.8}, {"member": "Mo(cht)(CO)₃ [tricarbonyl(cycloheptatriene)molybdenum]", "r²SCAN+rVV10": -0.77, "rev-vdW-DF2": -0.65, "optB88-vdW": -0.96, "HSE06-D3(BJ)": -0.72}, {"member": "MoCl₅ [molybdenum pentachloride]", "r²SCAN+rVV10": -0.52, "rev-vdW-DF2": -0.47, "optB88-vdW": -0.69, "HSE06-D3(BJ)": -0.61}, {"member": "MoF₆ [molybdenum hexafluoride]", "r²SCAN+rVV10": -0.39, "rev-vdW-DF2": -0.3, "optB88-vdW": -0.49, "HSE06-D3(BJ)": -0.37}, {"member": "MoOCl₄ [tetrachlorooxomolybdenum]", "r²SCAN+rVV10": -0.48, "rev-vdW-DF2": -0.44, "optB88-vdW": -0.68, "HSE06-D3(BJ)": -0.58}, {"member": "MoO₂Cl₂ [dichlorodioxomolybdenum]", "r²SCAN+rVV10": -0.44, "rev-vdW-DF2": -0.31, "optB88-vdW": -0.56, "HSE06-D3(BJ)": -0.46, "ωB97M-V": -0.52}, {"member": "Ru(EtCp)₂ [bis(ethylcyclopentadienyl)ruthenium]", "r²SCAN+rVV10": -0.73, "rev-vdW-DF2": -0.67, "optB88-vdW": -0.99, "HSE06-D3(BJ)": -0.74, "ωB97M-V": -0.85}, {"member": "Ru(tmm)(CO)₃ [tricarbonyl(trimethylenemethane)ruthenium]", "r²SCAN+rVV10": -0.57, "rev-vdW-DF2": -0.49, "optB88-vdW": -0.75, "HSE06-D3(BJ)": -0.53, "ωB97M-V": -0.62}], "agreement": {"margin": 0.1, "all methods": {"on_each_member's_sign": {"agree": 12, "disagree": 0}, "on_each_pair's_order": {"agree": 37, "disagree": 0, "too_close_to_tell": 29}}, "rev-vdW-DF2 against r²SCAN+rVV10": {"on_each_member's_sign": {"agree": 12, "disagree": 0}, "on_each_pair's_order": {"agree": 41, "disagree": 0, "too_close_to_tell": 25}, "mean_difference": 0.0767, "mean_absolute_difference_as_percent_of_the_mean_size": 13.1, "mean_absolute_difference_in_changes_between_members_as_percent_of_their_mean_size": 17.1}, "optB88-vdW against r²SCAN+rVV10": {"on_each_member's_sign": {"agree": 12, "disagree": 0}, "on_each_pair's_order": {"agree": 41, "disagree": 0, "too_close_to_tell": 25}, "mean_difference": -0.207, "mean_absolute_difference_as_percent_of_the_mean_size": 35.3, "mean_absolute_difference_in_changes_between_members_as_percent_of_their_mean_size": 49.7}, "HSE06-D3(BJ) against r²SCAN+rVV10": {"on_each_member's_sign": {"agree": 12, "disagree": 0}, "on_each_pair's_order": {"agree": 37, "disagree": 0, "too_close_to_tell": 29}, "mean_difference": -0.0192, "mean_absolute_difference_as_percent_of_the_mean_size": 6.7, "mean_absolute_difference_in_changes_between_members_as_percent_of_their_mean_size": 31.0}, "ωB97M-V against r²SCAN+rVV10": {"on_each_member's_sign": {"agree": 6, "disagree": 0}, "on_each_pair's_order": {"agree": 9, "disagree": 0, "too_close_to_tell": 6}, "mean_difference": -0.08, "mean_absolute_difference_as_percent_of_the_mean_size": 14.1, "mean_absolute_difference_in_changes_between_members_as_percent_of_their_mean_size": 20.2}}}, {"quantity": "the energy of the fastest reaction's top on the full layer, from the reactants, in eV", "methods_and_checks": ["Plane-wave PAW DFT on slabs in the DFT code. Learned potentials proposed the structures, r²SCAN+rVV10 converged them, and any other method is a single point on those. Energies have no zero-point terms. Each member has the fastest of its searched reactions, by transition-state theory at 250 °C and 10 Pa, so the sort can change along the series. A product can fall back until its by-product leaves, or until a further step uses it up, which is assumed to take a second. An H atom that splits off an arriving molecule on a metal is assumed not to return. The layer is one packing in a small periodic cell, on an ideal slab, and a missing molecule repeats in every cell. A real layer has a range of gaps, and boundaries and dirt, and can spread aside to make room. A co-reactant can also change it, as by hydrolysing a silane's remaining ligands. So these numbers don't say whether a real film grows. No barrier in a layer has been checked against a measurement. Forty cases on layers were searched again, from another seed and with twice the effort. In r²SCAN+rVV10, 76 bound states moved by 0.06 eV on average (5% of the binding), and three were lower by 0.2 to 0.9 eV. 126 reactions' tops moved by 0.15 eV (13% of their mean distance from the gas's level): 12 were lower by 0.2 to 1.3 eV, and 14 higher by 0.2 to 1.0. So the fastest rate at 250 °C moved over a hundredfold on 17 of 75 faces. Both searches share their potentials and their rules for sites, and can miss the same path. These are calculated steps on ideal slabs, and no forecast of whether or where a film grows, even where the methods agree. A rule that we built on such steps called 22 of 50 published cases of selective deposition rightly (44%), where always saying “no selectivity” gets 25."], "members": [{"member": "Hf(NMe₂)₄ [tetrakis(dimethylamido)hafnium]", "note": "[C₄H₉O₃P]H* + Hf(NMe₂)₄ → [C₄H₉O₃P]Hf(NMe₂)₃* + HNMe₂, where the inhibitor's group is in square brackets. Its top is a constrained structure, and no saddle. Its product has no bond to the surface, and may desorb. Somewhere on its path other bonds changed too, or an inhibitor was pushed up.", "r²SCAN+rVV10": 0.31, "rev-vdW-DF2": 0.44, "optB88-vdW": -0.03, "HSE06-D3(BJ)": 0.4}, {"member": "HfCl₄ [hafnium tetrachloride]", "note": "[C₄H₉O₃P]H* + HfCl₄ → [C₄H₉O₃P]HfCl₃* + HCl, where the inhibitor's group is in square brackets. Its top is a constrained structure, and no saddle. Its product has no bond to the surface, and may desorb. Somewhere on its path other bonds changed too, or an inhibitor was pushed up.", "r²SCAN+rVV10": 0.39, "rev-vdW-DF2": 0.43, "optB88-vdW": 0.17, "HSE06-D3(BJ)": 0.29, "ωB97M-V": 0.27}, {"member": "Mo(CO)₆ [hexacarbonylmolybdenum]", "note": "[C₄H₁₀O₃P]* + Mo(CO)₆ → [C₄H₁₀O₃P]Mo(CO)₅* + CO, where the inhibitor's group is in square brackets. Its top is a constrained structure, and no saddle.", "r²SCAN+rVV10": 1.78, "rev-vdW-DF2": 2.04, "optB88-vdW": 1.64, "HSE06-D3(BJ)": 2.03, "ωB97M-V": 1.67}, {"member": "Mo(NtBu)₂(NMe₂)₂ [bis(tert-butylimido)bis(dimethylamido)molybdenum]", "note": "[C₄H₉O₃P]H* + Mo(NtBu)₂(NMe₂)₂ → [C₄H₉O₃P]Mo(NtBu)₂(NMe₂)* + HNMe₂, where the inhibitor's group is in square brackets. Somewhere on its path other bonds changed too, or an inhibitor was pushed up.", "r²SCAN+rVV10": 0.38, "rev-vdW-DF2": 0.47, "optB88-vdW": 0.0, "HSE06-D3(BJ)": 0.54, "ωB97M-V": 0.24}, {"member": "Mo(PhEt)₂ [bis(ethylbenzene)molybdenum]", "note": "[C₄H₁₀O₃P]* + Mo(PhEt)₂ → [C₄H₁₀O₃P]Mo(PhEt)* + PhEt, where the inhibitor's group is in square brackets. Its top is a constrained structure, and no saddle. Somewhere on its path other bonds changed too, or an inhibitor was pushed up.", "r²SCAN+rVV10": 3.16, "rev-vdW-DF2": 3.42, "optB88-vdW": 2.87, "HSE06-D3(BJ)": 3.29}, {"member": "Mo(cht)(CO)₃ [tricarbonyl(cycloheptatriene)molybdenum]", "note": "[C₄H₁₀O₃P]* + Mo(cht)(CO)₃ → [C₄H₁₀O₃P]Mo(cht)(CO)₂* + CO, where the inhibitor's group is in square brackets. Its top is a constrained structure, and no saddle. Somewhere on its path other bonds changed too, or an inhibitor was pushed up.", "r²SCAN+rVV10": 2.13, "rev-vdW-DF2": 2.31, "optB88-vdW": 1.85, "HSE06-D3(BJ)": 2.26}, {"member": "MoCl₅ [molybdenum pentachloride]", "note": "[C₄H₉O₃P]H* + MoCl₅ → [C₄H₉O₃P]MoCl₄* + HCl, where the inhibitor's group is in square brackets. Its top is a constrained structure, and no saddle. The path was still rising at its top, so the true one may be higher, unless that rise was only the springs' strain. Somewhere on its path other bonds changed too, or an inhibitor was pushed up.", "r²SCAN+rVV10": 1.11, "rev-vdW-DF2": 1.22, "optB88-vdW": 0.9, "HSE06-D3(BJ)": 1.21}, {"member": "MoF₆ [molybdenum hexafluoride]", "note": "[C₄H₉O₃P]H* + MoF₆ → [C₄H₉O₃P]MoF₅* + HF, where the inhibitor's group is in square brackets. Somewhere on its path other bonds changed too, or an inhibitor was pushed up.", "r²SCAN+rVV10": 0.99, "rev-vdW-DF2": 1.3, "optB88-vdW": 1.05, "HSE06-D3(BJ)": 1.4}, {"member": "MoOCl₄ [tetrachlorooxomolybdenum]", "note": "[C₄H₉O₃P]H* + MoOCl₄ → [C₄H₉O₃P]MoOCl₃* + HCl, where the inhibitor's group is in square brackets. Its top is a constrained structure, and no saddle. The path was still rising at its top, so the true one may be higher, unless that rise was only the springs' strain. Somewhere on its path other bonds changed too, or an inhibitor was pushed up.", "r²SCAN+rVV10": 0.82, "rev-vdW-DF2": 0.96, "optB88-vdW": 0.65, "HSE06-D3(BJ)": 1.0}, {"member": "MoO₂Cl₂ [dichlorodioxomolybdenum]", "note": "[C₄H₉O₃P]H* + MoO₂Cl₂ → [C₄H₉O₃P]MoOCl₂(OH)*, where the inhibitor's group is in square brackets.", "r²SCAN+rVV10": 0.83, "rev-vdW-DF2": 0.96, "optB88-vdW": 0.72, "HSE06-D3(BJ)": 0.93, "ωB97M-V": 0.92}, {"member": "Ru(EtCp)₂ [bis(ethylcyclopentadienyl)ruthenium]", "note": "[C₄H₉O₃P]H* + Ru(EtCp)₂ → [C₄H₉O₃P]Ru(EtCp)* + EtCpH, where the inhibitor's group is in square brackets. Somewhere on its path other bonds changed too, or an inhibitor was pushed up.", "r²SCAN+rVV10": 2.9, "rev-vdW-DF2": 2.86, "optB88-vdW": 2.37, "HSE06-D3(BJ)": 3.31, "ωB97M-V": 2.98}, {"member": "Ru(tmm)(CO)₃ [tricarbonyl(trimethylenemethane)ruthenium]", "note": "[C₄H₁₀O₃P]* + Ru(tmm)(CO)₃ → [C₄H₁₀O₃P]Ru(tmm)(CO)₂* + CO, where the inhibitor's group is in square brackets. Its top is a constrained structure, and no saddle.", "r²SCAN+rVV10": 3.19, "rev-vdW-DF2": 3.44, "optB88-vdW": 3.08, "HSE06-D3(BJ)": 3.37, "ωB97M-V": 2.94}], "agreement": {"margin": 0.1, "all methods": {"on_each_member's_sign": {"agree": 10, "disagree": 0, "too_close_to_tell": 2}, "on_each_pair's_order": {"agree": 58, "disagree": 3, "too_close_to_tell": 5}}, "rev-vdW-DF2 against r²SCAN+rVV10": {"on_each_member's_sign": {"agree": 12, "disagree": 0}, "on_each_pair's_order": {"agree": 60, "disagree": 0, "too_close_to_tell": 6}, "mean_difference": 0.155, "mean_absolute_difference_as_percent_of_the_mean_size": 10.8, "mean_absolute_difference_in_changes_between_members_as_percent_of_their_mean_size": 9.4}, "optB88-vdW against r²SCAN+rVV10": {"on_each_member's_sign": {"agree": 10, "disagree": 0, "too_close_to_tell": 2}, "on_each_pair's_order": {"agree": 60, "disagree": 1, "too_close_to_tell": 5}, "mean_difference": -0.227, "mean_absolute_difference_as_percent_of_the_mean_size": 15.8, "mean_absolute_difference_in_changes_between_members_as_percent_of_their_mean_size": 13.9}, "HSE06-D3(BJ) against r²SCAN+rVV10": {"on_each_member's_sign": {"agree": 12, "disagree": 0}, "on_each_pair's_order": {"agree": 58, "disagree": 1, "too_close_to_tell": 7}, "mean_difference": 0.17, "mean_absolute_difference_as_percent_of_the_mean_size": 12.5, "mean_absolute_difference_in_changes_between_members_as_percent_of_their_mean_size": 12.1}, "ωB97M-V against r²SCAN+rVV10": {"on_each_member's_sign": {"agree": 6, "disagree": 0}, "on_each_pair's_order": {"agree": 13, "disagree": 0, "too_close_to_tell": 2}, "mean_difference": -0.075, "mean_absolute_difference_as_percent_of_the_mean_size": 8.3, "mean_absolute_difference_in_changes_between_members_as_percent_of_their_mean_size": 10.5}}}, {"quantity": "the whole precursor's adsorption energy on the layer with one molecule missing, in eV", "methods_and_checks": ["Plane-wave PAW DFT on slabs in the DFT code. Learned potentials proposed the structures, r²SCAN+rVV10 converged them, and any other method is a single point on those. Energies have no zero-point terms. Each member has the fastest of its searched reactions, by transition-state theory at 250 °C and 10 Pa, so the sort can change along the series. A product can fall back until its by-product leaves, or until a further step uses it up, which is assumed to take a second. An H atom that splits off an arriving molecule on a metal is assumed not to return. The layer is one packing in a small periodic cell, on an ideal slab, and a missing molecule repeats in every cell. A real layer has a range of gaps, and boundaries and dirt, and can spread aside to make room. A co-reactant can also change it, as by hydrolysing a silane's remaining ligands. So these numbers don't say whether a real film grows. No barrier in a layer has been checked against a measurement. Forty cases on layers were searched again, from another seed and with twice the effort. In r²SCAN+rVV10, 76 bound states moved by 0.06 eV on average (5% of the binding), and three were lower by 0.2 to 0.9 eV. 126 reactions' tops moved by 0.15 eV (13% of their mean distance from the gas's level): 12 were lower by 0.2 to 1.3 eV, and 14 higher by 0.2 to 1.0. So the fastest rate at 250 °C moved over a hundredfold on 17 of 75 faces. Both searches share their potentials and their rules for sites, and can miss the same path. These are calculated steps on ideal slabs, and no forecast of whether or where a film grows, even where the methods agree. A rule that we built on such steps called 22 of 50 published cases of selective deposition rightly (44%), where always saying “no selectivity” gets 25."], "members": [{"member": "Hf(NMe₂)₄ [tetrakis(dimethylamido)hafnium]", "r²SCAN+rVV10": -0.91, "rev-vdW-DF2": -0.79, "optB88-vdW": -1.23, "HSE06-D3(BJ)": -0.88, "ωB97M-V": -1.06}, {"member": "HfCl₄ [hafnium tetrachloride]", "note": "It binds more strongly beyond a barrier to its entry.", "r²SCAN+rVV10": -0.86, "rev-vdW-DF2": -0.68, "optB88-vdW": -0.93, "HSE06-D3(BJ)": -0.85, "ωB97M-V": -0.97}, {"member": "Mo(CO)₆ [hexacarbonylmolybdenum]", "r²SCAN+rVV10": -0.62, "rev-vdW-DF2": -0.49, "optB88-vdW": -0.83, "HSE06-D3(BJ)": -0.62, "ωB97M-V": -0.71}, {"member": "Mo(NtBu)₂(NMe₂)₂ [bis(tert-butylimido)bis(dimethylamido)molybdenum]", "r²SCAN+rVV10": -0.92, "rev-vdW-DF2": -0.78, "optB88-vdW": -1.28, "HSE06-D3(BJ)": -0.88, "ωB97M-V": -1.07}, {"member": "Mo(PhEt)₂ [bis(ethylbenzene)molybdenum]", "r²SCAN+rVV10": -0.89, "rev-vdW-DF2": -0.84, "optB88-vdW": -1.28, "HSE06-D3(BJ)": -0.93}, {"member": "Mo(cht)(CO)₃ [tricarbonyl(cycloheptatriene)molybdenum]", "r²SCAN+rVV10": -0.76, "rev-vdW-DF2": -0.68, "optB88-vdW": -1.0, "HSE06-D3(BJ)": -0.75, "ωB97M-V": -0.87}, {"member": "MoCl₅ [molybdenum pentachloride]", "r²SCAN+rVV10": -1.52, "rev-vdW-DF2": -1.21, "optB88-vdW": -1.51, "HSE06-D3(BJ)": -1.58}, {"member": "MoF₆ [molybdenum hexafluoride]", "r²SCAN+rVV10": -0.97, "rev-vdW-DF2": -0.64, "optB88-vdW": -0.89, "HSE06-D3(BJ)": -0.9}, {"member": "MoOCl₄ [tetrachlorooxomolybdenum]", "r²SCAN+rVV10": -0.63, "rev-vdW-DF2": -0.54, "optB88-vdW": -0.8, "HSE06-D3(BJ)": -0.69}, {"member": "MoO₂Cl₂ [dichlorodioxomolybdenum]", "r²SCAN+rVV10": -1.21, "rev-vdW-DF2": -0.9, "optB88-vdW": -1.22, "HSE06-D3(BJ)": -1.22, "ωB97M-V": -1.37}, {"member": "Ru(EtCp)₂ [bis(ethylcyclopentadienyl)ruthenium]", "r²SCAN+rVV10": -0.85, "rev-vdW-DF2": -0.74, "optB88-vdW": -1.13, "HSE06-D3(BJ)": -0.81, "ωB97M-V": -1.03}, {"member": "Ru(tmm)(CO)₃ [tricarbonyl(trimethylenemethane)ruthenium]", "r²SCAN+rVV10": -0.6, "rev-vdW-DF2": -0.53, "optB88-vdW": -0.81, "HSE06-D3(BJ)": -0.58, "ωB97M-V": -0.65}], "agreement": {"margin": 0.1, "all methods": {"on_each_member's_sign": {"agree": 12, "disagree": 0}, "on_each_pair's_order": {"agree": 35, "disagree": 2, "too_close_to_tell": 29}}, "rev-vdW-DF2 against r²SCAN+rVV10": {"on_each_member's_sign": {"agree": 12, "disagree": 0}, "on_each_pair's_order": {"agree": 42, "disagree": 0, "too_close_to_tell": 24}, "mean_difference": 0.16, "mean_absolute_difference_as_percent_of_the_mean_size": 17.9, "mean_absolute_difference_in_changes_between_members_as_percent_of_their_mean_size": 39.3}, "optB88-vdW against r²SCAN+rVV10": {"on_each_member's_sign": {"agree": 12, "disagree": 0}, "on_each_pair's_order": {"agree": 37, "disagree": 2, "too_close_to_tell": 27}, "mean_difference": -0.181, "mean_absolute_difference_as_percent_of_the_mean_size": 21.9, "mean_absolute_difference_in_changes_between_members_as_percent_of_their_mean_size": 63.4}, "HSE06-D3(BJ) against r²SCAN+rVV10": {"on_each_member's_sign": {"agree": 12, "disagree": 0}, "on_each_pair's_order": {"agree": 45, "disagree": 0, "too_close_to_tell": 21}, "mean_difference": 0.00417, "mean_absolute_difference_as_percent_of_the_mean_size": 3.6, "mean_absolute_difference_in_changes_between_members_as_percent_of_their_mean_size": 16.7}, "ωB97M-V against r²SCAN+rVV10": {"on_each_member's_sign": {"agree": 8, "disagree": 0}, "on_each_pair's_order": {"agree": 19, "disagree": 0, "too_close_to_tell": 9}, "mean_difference": -0.125, "mean_absolute_difference_as_percent_of_the_mean_size": 14.9, "mean_absolute_difference_in_changes_between_members_as_percent_of_their_mean_size": 22.8}}}, {"quantity": "the energy of the fastest reaction's top on the layer with one molecule missing, from the reactants, in eV", "methods_and_checks": ["Plane-wave PAW DFT on slabs in the DFT code. Learned potentials proposed the structures, r²SCAN+rVV10 converged them, and any other method is a single point on those. Energies have no zero-point terms. Each member has the fastest of its searched reactions, by transition-state theory at 250 °C and 10 Pa, so the sort can change along the series. A product can fall back until its by-product leaves, or until a further step uses it up, which is assumed to take a second. An H atom that splits off an arriving molecule on a metal is assumed not to return. The layer is one packing in a small periodic cell, on an ideal slab, and a missing molecule repeats in every cell. A real layer has a range of gaps, and boundaries and dirt, and can spread aside to make room. A co-reactant can also change it, as by hydrolysing a silane's remaining ligands. So these numbers don't say whether a real film grows. No barrier in a layer has been checked against a measurement. Forty cases on layers were searched again, from another seed and with twice the effort. In r²SCAN+rVV10, 76 bound states moved by 0.06 eV on average (5% of the binding), and three were lower by 0.2 to 0.9 eV. 126 reactions' tops moved by 0.15 eV (13% of their mean distance from the gas's level): 12 were lower by 0.2 to 1.3 eV, and 14 higher by 0.2 to 1.0. So the fastest rate at 250 °C moved over a hundredfold on 17 of 75 faces. Both searches share their potentials and their rules for sites, and can miss the same path. These are calculated steps on ideal slabs, and no forecast of whether or where a film grows, even where the methods agree. A rule that we built on such steps called 22 of 50 published cases of selective deposition rightly (44%), where always saying “no selectivity” gets 25."], "members": [{"member": "Hf(NMe₂)₄ [tetrakis(dimethylamido)hafnium]", "note": "[C₄H₉O₃P]H* + Hf(NMe₂)₄ → [C₄H₉O₃P]Hf(NMe₂)₃* + HNMe₂, where the inhibitor's group is in square brackets. It's taken to have no barrier, which DFT didn't test."}, {"member": "HfCl₄ [hafnium tetrachloride]", "note": "[C₄H₉O₃P]H* + HfCl₄ → [C₄H₉O₃P]HfCl₃* + HCl, where the inhibitor's group is in square brackets.", "r²SCAN+rVV10": -0.18, "rev-vdW-DF2": -0.06, "optB88-vdW": -0.29, "HSE06-D3(BJ)": -0.13, "ωB97M-V": -0.18}, {"member": "Mo(CO)₆ [hexacarbonylmolybdenum]", "note": "[C₄H₁₀O₃P]* + Mo(CO)₆ → [C₄H₁₀O₃P]Mo(CO)₅* + CO, where the inhibitor's group is in square brackets. It rises to its products. Somewhere on its path other bonds changed too, or an inhibitor was pushed up."}, {"member": "Mo(NtBu)₂(NMe₂)₂ [bis(tert-butylimido)bis(dimethylamido)molybdenum]", "note": "[C₄H₉O₃P]H* + Mo(NtBu)₂(NMe₂)₂ → [C₄H₉O₃P]Mo(NtBu)₂(NMe₂)* + HNMe₂, where the inhibitor's group is in square brackets. It's taken to have no barrier, which DFT didn't test."}, {"member": "Mo(PhEt)₂ [bis(ethylbenzene)molybdenum]", "note": "[C₄H₁₀O₃P]* + Mo(PhEt)₂ → [C₄H₁₀O₃P]Mo(PhEt)* + PhEt, where the inhibitor's group is in square brackets. Its top is a constrained structure, and no saddle. Somewhere on its path other bonds changed too, or an inhibitor was pushed up. Its products apart lie higher still.", "r²SCAN+rVV10": 1.65, "rev-vdW-DF2": 1.9, "optB88-vdW": 1.37, "HSE06-D3(BJ)": 1.74}, {"member": "Mo(cht)(CO)₃ [tricarbonyl(cycloheptatriene)molybdenum]", "note": "[C₄H₁₀O₃P]* + Mo(cht)(CO)₃ → [C₄H₁₀O₃P]Mo(cht)(CO)₂* + CO, where the inhibitor's group is in square brackets. Somewhere on its path other bonds changed too, or an inhibitor was pushed up.", "r²SCAN+rVV10": 1.43, "rev-vdW-DF2": 1.66, "optB88-vdW": 1.28, "HSE06-D3(BJ)": 1.52, "ωB97M-V": 1.24}, {"member": "MoCl₅ [molybdenum pentachloride]", "note": "[C₄H₉O₃P]H* + MoCl₅ → [C₄H₉O₃P]MoCl₄* + HCl, where the inhibitor's group is in square brackets. Its top is a constrained structure, and no saddle. The path was still rising at its top, so the true one may be higher, unless that rise was only the springs' strain.", "r²SCAN+rVV10": -0.79, "rev-vdW-DF2": -0.59, "optB88-vdW": -0.86, "HSE06-D3(BJ)": -0.68}, {"member": "MoF₆ [molybdenum hexafluoride]", "note": "[C₄H₉O₃P]H* + MoF₆ → [C₄H₉O₃P]MoF₅* + HF, where the inhibitor's group is in square brackets. Its top is a constrained structure, and no saddle. Somewhere on its path other bonds changed too, or an inhibitor was pushed up.", "r²SCAN+rVV10": -0.33, "rev-vdW-DF2": 0.0, "optB88-vdW": -0.31, "HSE06-D3(BJ)": -0.06}, {"member": "MoOCl₄ [tetrachlorooxomolybdenum]", "note": "[C₄H₉O₃P]H* + MoOCl₄ → [C₄H₉O₃P]MoOCl₃* + HCl, where the inhibitor's group is in square brackets.", "r²SCAN+rVV10": 0.27, "rev-vdW-DF2": 0.35, "optB88-vdW": 0.08, "HSE06-D3(BJ)": 0.33}, {"member": "MoO₂Cl₂ [dichlorodioxomolybdenum]", "note": "[C₄H₉O₃P]H* + MoO₂Cl₂ → [C₄H₉O₃P]MoO₂Cl* + HCl, where the inhibitor's group is in square brackets. It rises to its products. Somewhere on its path other bonds changed too, or an inhibitor was pushed up."}, {"member": "Ru(EtCp)₂ [bis(ethylcyclopentadienyl)ruthenium]", "note": "[C₄H₉O₃P]H* + Ru(EtCp)₂ → [C₄H₉O₃P]Ru(EtCp)* + EtCpH, where the inhibitor's group is in square brackets.", "r²SCAN+rVV10": 1.53, "rev-vdW-DF2": 1.59, "optB88-vdW": 1.13, "HSE06-D3(BJ)": 1.82, "ωB97M-V": 1.75}, {"member": "Ru(tmm)(CO)₃ [tricarbonyl(trimethylenemethane)ruthenium]", "note": "[C₄H₁₀O₃P]* + Ru(tmm)(CO)₃ → [C₄H₁₀O₃P]Ru(tmm)(CO)₂* + CO, where the inhibitor's group is in square brackets.", "r²SCAN+rVV10": 1.13, "rev-vdW-DF2": 1.2, "optB88-vdW": 0.81, "HSE06-D3(BJ)": 1.19, "ωB97M-V": 0.9}], "agreement": {"margin": 0.1, "all methods": {"on_each_member's_sign": {"agree": 5, "disagree": 0, "too_close_to_tell": 3}, "on_each_pair's_order": {"agree": 24, "disagree": 1, "too_close_to_tell": 3}}, "rev-vdW-DF2 against r²SCAN+rVV10": {"on_each_member's_sign": {"agree": 6, "disagree": 0, "too_close_to_tell": 2}, "on_each_pair's_order": {"agree": 26, "disagree": 0, "too_close_to_tell": 2}, "mean_difference": 0.168, "mean_absolute_difference_as_percent_of_the_mean_size": 18.3, "mean_absolute_difference_in_changes_between_members_as_percent_of_their_mean_size": 10.4}, "optB88-vdW against r²SCAN+rVV10": {"on_each_member's_sign": {"agree": 7, "disagree": 0, "too_close_to_tell": 1}, "on_each_pair's_order": {"agree": 25, "disagree": 0, "too_close_to_tell": 3}, "mean_difference": -0.187, "mean_absolute_difference_as_percent_of_the_mean_size": 21.1, "mean_absolute_difference_in_changes_between_members_as_percent_of_their_mean_size": 14.8}, "HSE06-D3(BJ) against r²SCAN+rVV10": {"on_each_member's_sign": {"agree": 7, "disagree": 0, "too_close_to_tell": 1}, "on_each_pair's_order": {"agree": 25, "disagree": 0, "too_close_to_tell": 3}, "mean_difference": 0.128, "mean_absolute_difference_as_percent_of_the_mean_size": 14.0, "mean_absolute_difference_in_changes_between_members_as_percent_of_their_mean_size": 9.0}, "ωB97M-V against r²SCAN+rVV10": {"on_each_member's_sign": {"agree": 4, "disagree": 0}, "on_each_pair's_order": {"agree": 5, "disagree": 0, "too_close_to_tell": 1}, "mean_difference": -0.05, "mean_absolute_difference_as_percent_of_the_mean_size": 15.0, "mean_absolute_difference_in_changes_between_members_as_percent_of_their_mean_size": 28.4}}}]}